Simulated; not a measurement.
{"material": "I-4 Ni₃P(110) on Fm-3m MgO(100)", "family": "metals on semiconductors and insulators", "design": {"substrate": "MgO", "film": "Ni3P", "fit": 1}, "method": "One abrupt interface between two stoichiometric slabs in vacuum, at 0 K, with the film strained to the substrate. Indices are on the axes of each space group's standard setting. Each crystal was relaxed beforehand in r²SCAN+rVV10 in VASP. The learned potential PET-MAD ranked its faces and endings, and with D3 chose the arrangement, and but for magnetic metals and some other magnets set the film's thinning and inner displacements and each slab's far face, which DFT holds as they are. r²SCAN+rVV10 in our DFT code (PAW, 480 eV, dipole correction) relaxed up to 6 Å on each side of the interface, and the same atoms of each slab alone, for up to three pairs of endings. The values are those of the pair with the highest work of separation less the cost of its two cuts, which is the potential's less what the bare slabs gain in DFT. Band edges are those of the unstrained bulk crystals in HSE06, plus any spin–orbit shift from r²SCAN in VASP, lined up by the atoms' potentials in each slab's middle, and followed to the interface along any field there.", "check_against_measurements": {"summary": "The barriers were compared with published measurements on 249 pairs, whatever face was measured and with a pair's two barriers related by its measured gap, and were 0.45 eV off for electrons and 0.53 for holes (root mean square), with the largest misses on wide gaps. Their differences between two substrates under one metal beat predicting none, though for electrons only narrowly without the gaps of over 5 eV, but those between two metals on one substrate didn't: they were 0.44 eV off against 0.38, though 70% of those measured at 0.2 eV or more had the right sign. The works were compared with those of 62 pairs, mostly from liquid drops on ceramics or glass and then raised by 28% (the median by which the solid metals' calculated surface energies exceed their liquids' measured surface tensions), and were 0.76 J/m² too high on average, most of all on nitrides, SiC and diamond, and their differences were worse than predicting none (1.04 against 0.54 J/m²). The dipole is unchecked. Where two metals' barriers were calculated to differ by 0.65 eV or more, the measured difference was typically a third of that, so a ranking of metals is the calculation's, and may not hold in real contacts. The 25 electron barriers that were calculated at 0.6 eV or less, with 1.5 eV or more for holes, were 0.5 eV too low on average. About a fifth of the library was added after this comparison: most of its magnets, ordered alloys and semimetals, every crystal of over 24 atoms, and those with Pr, Nd or a noble gas. Eleven electron barriers with those metals, seven of them Cr's, were then 0.77 eV off, or 0.43 without Cr on BN, which was 2.2 eV too low. Three more were stopped unfinished.", "properties": {"electron barrier": {"bar": "missed, with an error in a change of substrate of 0.63 eV, against a bar of 0.40 and 1.31 for predicting no change", "least_change_taken_as_resolved": "0.65 eV"}, "hole barrier": {"bar": "missed, with an error in a change of substrate of 0.80 eV, against a bar of 0.40 and 1.71 for predicting no change", "least_change_taken_as_resolved": "0.8 eV"}}, "failed": {"a barrier's change between two metals on one substrate": "an error of 0.44 eV, against a bar of 0.40 and 0.38 for predicting no change", "work of separation": "an error in a change of 1.04 J/m², against a bar of 0.45 and 0.54 for predicting no change"}}, "known_limit": "Against measurements of liquid metals on crystals with a gap, this method's works of separation did worse than predicting no change. They are those of ideal, clean faces, and can be many times the measured ones, above all on diamond, SiC and nitrides. Our DFT code often warns that a k-mesh, which is shifted off Γ, lacks the crystal's symmetry. For 107 bulk crystals with that warning, the HSE06 gaps were within 0.1 eV of VASP's. Its effect on the slabs is untested.", "warnings": ["Nothing tests how far the two crystals would react in time, or whether this interface could be grown. Other faces, endings or oxygen contents can give very different values."], "substrate": {"formula": "MgO", "space_group": "Fm-3m", "lattice_lengths_A": [4.185, 4.185, 4.185], "face": "(100)", "cells_in_the_ending": 1, "outer_planes_before_relaxing": "MgO, MgO at 2.1 Å", "on_the_relaxed_bare_face": "each element's outermost atom lies at a depth of 0.0 Å for O and 0.0 Å for Mg", "hse06_gap_eV": 6.69, "r2scan_rvv10_gap_without_spin_orbit_coupling_eV": 5.78, "spin_orbit_coupling_included": false, "bare_ionisation_energy_eV": 6.3, "bare_electron_affinity_eV": -0.39}, "film": {"formula": "Ni3P", "space_group": "I-4", "lattice_lengths_A": [8.844, 8.844, 4.317], "face": "(110)", "cells_in_the_ending": 1, "outer_planes_before_relaxing": "Ni₂, NiP at 0.4 Å, P at 1.0 Å, Ni at 1.3 Å", "on_the_relaxed_bare_face": "each element's outermost atom lies at a depth of 0.0 Å for Ni and 0.1 Å for P", "note": "The lattice lengths are the unstrained crystal's, and the bare levels the strained film's.", "bare_work_function_eV": 4.88}, "fit": "1 cell of Ni₃P(110) on 3 of MgO(100), with [001] along [001], in 26.3 Å² and 86 atoms; the film is strained by +0.4% and −3.1% in the plane and +1.8% along its normal", "values": {"electron_barrier_eV": 3.02, "hole_barrier_eV": 3.68, "work_of_separation_J_per_m2": 1.07, "shortest_distance_across_A": 2.17, "interface_dipole_eV": 2.26}, "standard_errors": {}, "definitions": {"electron_barrier_eV": "The substrate's conduction edge less the Fermi level.", "hole_barrier_eV": "The Fermi level less the substrate's valence edge.", "work_of_separation_J_per_m2": "The energy to part the interface into two relaxed slabs, with the film still strained.", "shortest_distance_across_A": "The shortest distance between an atom of the substrate and one of the film.", "interface_dipole_eV": "How far joining raises the film's levels against the substrate's, from where a common vacuum level puts them."}, "search": ["the learned potential PET-MAD, with D3's dispersion, relaxed 32 placings, and has a work of separation of 1.36 J/m² for this one", "MgO ends, before relaxing and in one cell of its face, in MgO, MgO at 2.1 Å", "Ni₃P ends, before relaxing and in one cell of its face, in Ni₂, NiP at 0.4 Å, P at 1.0 Å, Ni at 1.3 Å"], "other_endings": [], "bonding": "shortest distance across 2.17 Å (Ni–O, the film's atom first); contacts within 1.17 times their covalent radii and 0.7 Å of both atoms' shortest: Ni–O 3.8 per nm² at 2.17 Å, Ni–Mg 19.0 per nm² at 2.64–3.01 Å, P–Mg 3.8 per nm² at 2.75 Å", "structure": {"cell_A": [[2.959, 2.959, 0.0], [-5.918, 2.959, 0.0], [0.0, 0.0, 43.2]], "symbols": "Mg O Mg O Mg O Mg O Mg O Mg O Mg O Mg O Mg O Mg O Mg O Mg O Mg O Mg O Mg O Mg O Mg O Mg O Mg O Mg O Mg O Mg O Mg O Mg O Mg O Mg O Mg O Ni Ni P Ni P Ni Ni Ni Ni Ni Ni P Ni P Ni Ni Ni Ni P Ni P Ni Ni Ni Ni Ni Ni P Ni P Ni Ni", "substrate_atoms": 54, "positions_from_the_learned_potential_A": [[-2.96, 2.96, 6.64], [-1.48, 4.44, 6.62], [-1.48, 4.44, 8.72], [-2.96, 2.96, 8.74], [-2.96, 2.96, 10.82], [-1.48, 4.44, 10.84], [-1.48, 4.44, 12.92], [-2.96, 5.92, 12.92], [-2.96, 2.96, 15.01], [-1.48, 4.44, 15.01], [-1.48, 4.44, 17.1], [-0.0, 2.96, 17.1], [-2.96, 2.96, 19.21], [-1.48, 4.44, 19.19], [-1.49, 4.44, 21.3], [-2.96, 2.95, 21.29], [-2.99, 2.94, 23.46], [-1.49, 4.43, 23.38], [2.96, 2.96, 6.64], [1.48, 1.48, 6.62], [1.48, 1.48, 8.72], [2.96, 2.96, 8.74], [2.96, 2.96, 10.82], [1.48, 1.48, 10.84], [1.48, 1.48, 12.92], [0.0, 2.96, 12.92], [0.0, 0.0, 15.01], [1.48, 1.48, 15.01], [1.48, 1.48, 17.1], [-2.96, 2.96, 17.1], [-5.92, 2.96, 19.2], [-4.44, 4.44, 19.18], [-4.43, 4.44, 21.29], [-5.91, 2.96, 21.28], [-5.91, 2.96, 23.42], [-4.43, 4.44, 23.34], [-0.0, 2.96, 6.64], [-1.48, 1.48, 6.62], [-1.48, 1.48, 8.72], [-0.0, 2.96, 8.74], [-0.0, 2.96, 10.82], [-1.48, 1.48, 10.84], [-1.48, 1.48, 12.92], [-2.96, 2.96, 12.92], [0.0, 2.96, 15.01], [-1.48, 1.48, 15.01], [-1.48, 1.48, 17.1], [-2.96, 5.92, 17.1], [0.0, 2.96, 19.2], [-1.48, 1.48, 19.18], [-1.47, 1.48, 21.29], [0.0, 2.97, 21.28], [0.02, 2.96, 23.38], [-1.46, 1.49, 23.35], [-5.41, 3.23, 36.58], [-3.02, 2.17, 36.56], [-3.46, 4.24, 36.4], [0.86, 2.77, 36.28], [-1.02, 1.7, 35.95], [-1.55, 3.76, 35.44], [2.52, 2.58, 34.46], [-3.98, 3.14, 34.43], [-2.32, 1.45, 34.1], [0.06, 2.04, 33.97], [-1.8, 3.95, 33.08], [-3.94, 4.45, 32.73], [0.2, 0.32, 32.12], [-1.32, 2.03, 32.2], [-3.41, 2.51, 31.8], [0.61, 3.08, 31.75], [-3.85, 4.58, 30.43], [-1.48, 3.55, 30.44], [-4.91, 2.67, 29.99], [-0.7, 1.23, 30.07], [0.48, 3.01, 29.49], [-3.0, 2.17, 29.1], [1.02, 1.11, 28.22], [-2.53, 4.63, 28.09], [-0.93, 2.91, 27.85], [1.54, 3.51, 27.68], [-3.29, 2.61, 26.72], [-5.49, 3.04, 26.34], [1.54, 1.89, 25.71], [0.06, 3.5, 26.05], [-1.9, 4.12, 25.5], [-1.05, 1.6, 25.49]], "relaxed_positions_A": [[-2.96, 2.96, 6.64], [-1.48, 4.44, 6.62], [-1.48, 4.44, 8.72], [-2.96, 2.96, 8.74], [-2.96, 2.96, 10.82], [-1.48, 4.44, 10.84], [-1.48, 4.44, 12.92], [-2.96, 5.92, 12.92], [-2.96, 2.96, 15.01], [-1.48, 4.44, 15.01], [-1.48, 4.44, 17.1], [0.0, 2.96, 17.1], [-2.96, 2.96, 19.2], [-1.48, 4.44, 19.2], [-1.49, 4.44, 21.3], [-2.96, 2.95, 21.31], [-2.99, 2.94, 23.46], [-1.5, 4.43, 23.42], [2.96, 2.96, 6.64], [1.48, 1.48, 6.62], [1.48, 1.48, 8.72], [2.96, 2.96, 8.74], [2.96, 2.96, 10.82], [1.48, 1.48, 10.84], [1.48, 1.48, 12.92], [0.0, 2.96, 12.92], [0.0, 0.0, 15.01], [1.48, 1.48, 15.01], [1.48, 1.48, 17.1], [-2.96, 2.96, 17.1], [-5.92, 2.96, 19.2], [-4.44, 4.44, 19.2], [-4.43, 4.44, 21.3], [-5.91, 2.96, 21.3], [-5.91, 2.96, 23.42], [-4.43, 4.45, 23.38], [-0.0, 2.96, 6.64], [-1.48, 1.48, 6.62], [-1.48, 1.48, 8.72], [-0.0, 2.96, 8.74], [-0.0, 2.96, 10.82], [-1.48, 1.48, 10.84], [-1.48, 1.48, 12.92], [-2.96, 2.96, 12.92], [0.0, 2.96, 15.01], [-1.48, 1.48, 15.01], [-1.48, 1.48, 17.1], [-2.96, 5.92, 17.1], [0.0, 2.96, 19.2], [-1.48, 1.48, 19.2], [-1.47, 1.49, 21.29], [0.0, 2.97, 21.3], [0.02, 2.97, 23.39], [-1.46, 1.49, 23.39], [-5.42, 3.2, 36.65], [-3.03, 2.15, 36.63], [-3.47, 4.22, 36.47], [0.85, 2.75, 36.36], [-1.03, 1.67, 36.02], [-1.55, 3.74, 35.52], [2.51, 2.56, 34.54], [-3.99, 3.11, 34.51], [-2.32, 1.43, 34.18], [0.05, 2.02, 34.04], [-1.8, 3.93, 33.15], [-3.95, 4.43, 32.81], [0.19, 0.3, 32.19], [-1.32, 2.01, 32.27], [-3.41, 2.48, 31.87], [0.61, 3.06, 31.82], [-3.86, 4.56, 30.49], [-1.48, 3.53, 30.5], [-4.91, 2.65, 30.04], [-0.71, 1.21, 30.13], [0.47, 3.0, 29.53], [-3.01, 2.17, 29.15], [1.02, 1.1, 28.27], [-2.54, 4.62, 28.13], [-0.93, 2.9, 27.91], [1.53, 3.5, 27.71], [-3.31, 2.6, 26.77], [-5.5, 3.04, 26.37], [1.54, 1.87, 25.74], [0.04, 3.47, 26.09], [-1.92, 4.1, 25.58], [-1.08, 1.58, 25.52]], "largest_force_eV_per_A": 0.021}, "run_times": ["structure search with the learned potential PET-MAD and D3 (86 atoms): 150 s on 16 vCPUs (AMD EPYC).", "r²SCAN+rVV10 potentials and edges of a bulk crystal in our DFT code (2 atoms): 6 s on 16 vCPUs (Intel Xeon).", "HSE06 band edges of a bulk crystal in our DFT code (2 atoms): 4 s on 16 vCPUs (AMD EPYC).", "r²SCAN+rVV10 relaxation of a slab in our DFT code, 3 runs (32 to 86 atoms): 60 to 255 s each on 16 vCPUs (AMD EPYC, Intel Xeon).", "r²SCAN+rVV10 single point of a slab in our DFT code, 3 runs (32 to 86 atoms): 32 to 126 s each on 16 vCPUs (AMD EPYC)."]}